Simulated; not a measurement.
{"material": "P4₂/nmc ZrO₂(001) on R3m GeTe(11-20)", "family": "junctions of semiconductors and insulators", "design": {"substrate": "GeTe", "film": "ZrO2 P4_2/nmc", "fit": 1}, "method": "One abrupt interface between two stoichiometric slabs in vacuum, at 0 K, with the film strained to the substrate. Indices are on the axes of each space group's standard setting. Each crystal was relaxed beforehand in r²SCAN+rVV10 in VASP. The learned potential PET-MAD ranked its faces and endings, and with D3 chose the arrangement, and but for magnetic metals and some other magnets set the film's thinning and inner displacements and each slab's far face, which DFT holds as they are. r²SCAN+rVV10 in our DFT code (PAW, 480 eV, dipole correction) relaxed up to 6 Å on each side of the interface, and the same atoms of each slab alone, for up to three pairs of endings. The values are those of the pair with the highest work of separation less the cost of its two cuts, which is the potential's. Band edges are those of the unstrained bulk crystals in HSE06, plus any spin–orbit shift, lined up by the atoms' potentials in each slab's middle, and followed to the interface along any field there. The spin–orbit shifts of GeTe are HSE06's own, on that build. They're how far the whole zone's edges move, against the mean potential, when the coupling is turned on. The spin–orbit shifts of ZrO₂ are from r²SCAN in VASP.", "check_against_measurements": {"summary": "The valence offsets were compared with published measurements on 103 pairs, whatever face was measured, and the conduction offsets on 40, many of them derived from measured gaps. They were 0.91 and 0.93 eV off (root mean square). Half of the valence offsets were within 0.38 eV, but 19 missed by over 1 eV, and the worst by 3.9 eV. Sorted afterwards, those with a face that is said to be made neutral by a partly filled plane, or with a warning of a field, did no better than predicting no change, and those with a gap of over 6 eV were about 1.2 eV off. The work and the dipole are unchecked. About a fifth of the library was added after this comparison: most of its magnets, ordered alloys and semimetals, every crystal of over 24 atoms, and those with Pr, Nd or a noble gas.", "properties": {"valence offset": {"bar": "missed, with a mean error in a change of 0.92 eV, against a bar of 0.35 and 1.76 for predicting no change", "least_change_taken_as_resolved": "0.95 eV"}, "conduction offset": {"bar": "missed, with a mean error in a change of 0.70 eV, against a bar of 0.35 and 1.42 for predicting no change", "least_change_taken_as_resolved": "0.95 eV"}}}, "known_limit": "Our DFT code often warns that a k-mesh, which is shifted off Γ, lacks the crystal's symmetry. For 107 bulk crystals with that warning, the HSE06 gaps were within 0.1 eV of VASP's. Its effect on the slabs is untested.", "warnings": ["Nothing tests how far the two crystals would react in time, or whether this interface could be grown. Other faces, endings or oxygen contents can give very different values."], "caution": "Some of these results are doubtful; see the notes after them.", "substrate": {"formula": "GeTe", "space_group": "R3m", "lattice_lengths_A": [4.177, 4.177, 10.751], "face": "(11-20)", "cells_in_the_ending": 1, "outer_planes_before_relaxing": "GeTe, GeTe at 2.1 Å", "on_the_relaxed_bare_face": "each element's outermost atom lies at a depth of 0.0 Å for Te and 0.2 Å for Ge", "hse06_gap_eV": 0.6, "r2scan_rvv10_gap_without_spin_orbit_coupling_eV": 0.55, "spin_orbit_coupling_included": true, "bare_ionisation_energy_eV": 4.65, "bare_electron_affinity_eV": 4.05}, "film": {"formula": "ZrO2", "space_group": "P4_2/nmc", "lattice_lengths_A": [3.596, 3.596, 5.201], "face": "(001)", "cells_in_the_ending": 1, "outer_planes_before_relaxing": "O, Zr at 1.0 Å, O at 2.1 Å, O at 2.6 Å", "on_the_relaxed_bare_face": "each element's outermost atom lies at a depth of 0.0 Å for O and 0.9 Å for Zr", "note": "The lattice lengths are the unstrained crystal's, and the bare levels the strained film's.", "hse06_gap_eV": 5.69, "r2scan_rvv10_gap_without_spin_orbit_coupling_eV": 4.58, "spin_orbit_coupling_included": true, "bare_ionisation_energy_eV": 8.83, "bare_electron_affinity_eV": 3.14}, "fit": "6 cells of ZrO₂(001) on 3 of GeTe(11-20), with [100] along [1-100], in 77.8 Å² and 192 atoms; the film is strained by +0.6% and −0.3% in the plane and +0.1% along its normal", "values": {"valence_offset_eV": -4.37, "conduction_offset_eV": 0.72, "work_of_separation_J_per_m2": 0.36, "shortest_distance_across_A": 2.19, "interface_dipole_eV": -0.19, "alignment": "straddling (type I), with the lower conduction edge in GeTe and the higher valence edge in GeTe"}, "standard_errors": {}, "definitions": {"valence_offset_eV": "The film's valence edge less the substrate's.", "conduction_offset_eV": "The film's conduction edge less the substrate's.", "work_of_separation_J_per_m2": "The energy to part the interface into two relaxed slabs, with the film still strained.", "shortest_distance_across_A": "The shortest distance between an atom of the substrate and one of the film.", "interface_dipole_eV": "How far joining raises the film's levels against the substrate's, from where a common vacuum level puts them."}, "search": ["the learned potential PET-MAD, with D3's dispersion, relaxed 32 placings, and has a work of separation of 0.47 J/m² for this one", "GeTe ends, before relaxing and in one cell of its face, in GeTe, GeTe at 2.1 Å", "ZrO₂ ends, before relaxing and in one cell of its face, in O, Zr at 1.0 Å, O at 2.1 Å, O at 2.6 Å"], "other_endings": [], "bonding": "shortest distance across 2.19 Å (O–Ge, the film's atom first); contacts within 1.17 times their covalent radii and 0.7 Å of both atoms' shortest: Zr–Te 3.9 per nm² at 3.26–3.59 Å, Zr–Ge 1.3 per nm² at 3.41 Å", "structure": {"cell_A": [[-4.039, 6.002, 0.0], [-8.92, -6.002, 0.0], [0.0, 0.0, 56.0]], "symbols": "Ge Te Ge Te Ge Te Ge Te Ge Te Ge Te Ge Te Ge Te Ge Te Ge Te Ge Te Ge Te Ge Te Ge Te Ge Te Ge Te Ge Te Ge Te Ge Te Ge Te Ge Te Ge Te Ge Te Ge Te Ge Te Ge Te Ge Te Ge Te Ge Te Ge Te Ge Te Ge Te Ge Te O Zr O O Zr O O Zr O O Zr O O Zr O O Zr O O Zr O O Zr O O Zr O O Zr O O Zr O O Zr O O Zr O O Zr O O Zr O O Zr O O Zr O O Zr O O Zr O O Zr O O Zr O O Zr O O Zr O O Zr O O Zr O O Zr O O Zr O O Zr O O Zr O O Zr O O Zr O O Zr O O Zr O O Zr O O Zr O O Zr O O Zr O O Zr O O Zr O O Zr O O Zr O O Zr O", "substrate_atoms": 66, "positions_from_the_learned_potential_A": [[-0.3, 0.07, 7.85], [-4.53, 2.76, 7.58], [-6.56, 2.94, 9.46], [-2.52, -0.22, 9.65], [-0.09, 0.08, 11.92], [-4.5, 2.79, 11.84], [-6.36, 2.99, 13.91], [-2.47, -0.21, 13.91], [-4.06, 5.99, 16.0], [-4.49, 2.79, 16.0], [-6.36, 2.99, 18.08], [-2.47, -0.21, 18.08], [-4.06, 5.99, 20.17], [-4.49, 2.79, 20.17], [-6.36, 2.99, 22.26], [-2.47, -0.21, 22.26], [-0.08, 0.06, 24.3], [-4.5, 2.82, 24.34], [-6.37, 2.93, 26.63], [-2.4, -0.21, 26.61], [-0.2, 0.23, 28.31], [-4.35, 2.77, 28.52], [-8.94, 0.07, 7.85], [-9.13, -3.24, 7.58], [-2.24, 2.94, 9.46], [-11.16, -0.22, 9.65], [-8.73, 0.08, 11.92], [-9.1, -3.21, 11.84], [-2.04, 2.99, 13.91], [-11.11, -0.21, 13.91], [-8.66, -0.01, 16.0], [-9.09, -3.21, 16.0], [-2.04, 2.99, 18.08], [-11.11, -0.21, 18.08], [-8.66, -0.01, 20.17], [-9.09, -3.21, 20.17], [-2.04, 2.99, 22.26], [-11.11, -0.21, 22.26], [-8.68, 0.07, 24.37], [-9.07, -3.19, 24.29], [-2.18, 3.01, 26.53], [-11.2, -0.15, 26.42], [-8.97, 0.22, 28.6], [-9.1, -3.05, 28.39], [-4.62, 0.07, 7.85], [-8.85, 2.76, 7.58], [-6.84, -3.07, 9.46], [-6.84, -0.22, 9.65], [-4.41, 0.08, 11.92], [-4.78, -3.21, 11.84], [-6.64, -3.01, 13.91], [-6.79, -0.21, 13.91], [-4.34, -0.01, 16.0], [-8.81, 2.79, 16.0], [-6.64, -3.01, 18.08], [-6.79, -0.21, 18.08], [-4.34, -0.01, 20.17], [-4.77, -3.21, 20.17], [-6.64, -3.01, 22.26], [-6.79, -0.21, 22.26], [-4.42, 0.06, 24.36], [-4.75, -3.18, 24.33], [-6.83, -2.93, 26.58], [-6.82, -0.14, 26.47], [-4.52, 0.05, 28.64], [-4.82, -3.09, 28.53], [-3.81, 2.57, 48.42], [-11.24, -2.44, 47.47], [-10.23, -3.94, 46.54], [-3.81, 2.56, 45.8], [-2.82, 1.05, 44.84], [-10.25, -3.96, 43.83], [-3.83, 2.54, 43.23], [-11.26, -2.46, 42.22], [-10.25, -3.96, 41.18], [-3.83, 2.55, 40.65], [-2.82, 1.04, 39.62], [-10.25, -3.96, 38.58], [-3.83, 2.54, 38.05], [-11.26, -2.46, 37.01], [-10.22, -3.94, 35.97], [-3.8, 2.52, 35.39], [-2.79, 1.06, 34.41], [-10.08, -4.22, 33.41], [-3.59, 2.26, 32.59], [-10.85, -3.1, 31.62], [-1.15, 1.26, 30.81], [-9.76, -1.43, 48.42], [-8.27, -0.44, 47.47], [-7.26, -1.94, 46.54], [-9.76, -1.44, 45.8], [-8.77, -2.95, 44.84], [-7.28, -1.96, 43.83], [-9.77, -1.46, 43.23], [-8.29, -0.46, 42.22], [-7.28, -1.96, 41.18], [-9.78, -1.46, 40.65], [-8.77, -2.96, 39.62], [-7.28, -1.96, 38.58], [-9.78, -1.46, 38.05], [-8.29, -0.46, 37.01], [-7.3, -1.98, 36.01], [-9.79, -1.44, 35.38], [-8.8, -2.95, 34.45], [-7.17, -2.1, 33.51], [-9.56, -1.88, 32.61], [-7.91, -1.01, 31.82], [-6.97, -2.42, 30.86], [-6.78, 0.57, 48.42], [-5.3, 1.56, 47.47], [-4.28, 0.06, 46.54], [-6.79, 0.56, 45.8], [-5.8, -0.95, 44.84], [-4.3, 0.04, 43.83], [-6.8, 0.54, 43.23], [-5.32, 1.55, 42.22], [-4.31, 0.04, 41.18], [-6.8, 0.54, 40.65], [-5.79, -0.96, 39.62], [-4.31, 0.04, 38.58], [-6.8, 0.54, 38.05], [-5.32, 1.55, 37.01], [-4.32, 0.04, 35.96], [-6.8, 0.51, 35.37], [-5.74, -0.93, 34.42], [-4.04, -0.24, 33.4], [-6.47, 0.2, 32.55], [-5.3, 1.62, 31.73], [-4.21, 0.0, 30.63], [-1.79, -0.43, 48.42], [-9.22, -5.44, 47.47], [-12.25, -0.94, 46.54], [-1.79, -0.44, 45.8], [-4.84, 4.05, 44.84], [-12.27, -0.96, 43.83], [-1.81, -0.46, 43.23], [-9.24, -5.46, 42.22], [-12.27, -0.96, 41.18], [-1.81, -0.46, 40.65], [-4.84, 4.05, 39.62], [-12.27, -0.96, 38.58], [-1.81, -0.46, 38.05], [-9.24, -5.46, 37.01], [-3.4, 5.02, 36.01], [-1.82, -0.46, 35.39], [-4.83, 4.06, 34.45], [-12.14, -1.08, 33.49], [-1.56, -0.91, 32.63], [-12.87, -0.08, 31.72], [-11.84, -1.49, 30.8], [-7.74, -4.44, 48.42], [-6.25, -3.44, 47.47], [-9.28, 1.06, 46.54], [-7.74, -4.44, 45.8], [-10.79, 0.05, 44.84], [-9.3, 1.04, 43.83], [-7.75, -4.46, 43.23], [-6.27, -3.46, 42.22], [-9.3, 1.04, 41.18], [-7.76, -4.46, 40.65], [-10.79, 0.04, 39.62], [-9.3, 1.04, 38.58], [-7.76, -4.46, 38.05], [-6.27, -3.46, 37.01], [-9.28, 1.06, 35.93], [-7.73, -4.49, 35.33], [-10.72, 0.09, 34.36], [-9.06, 0.8, 33.3], [-7.4, -4.82, 32.44], [-9.86, 2.06, 31.56], [-8.89, 0.42, 30.62], [-4.77, -2.43, 48.42], [-3.28, -1.44, 47.47], [-6.3, 3.07, 46.54], [-4.77, -2.44, 45.8], [-7.82, 2.05, 44.84], [-6.32, 3.04, 43.83], [-4.78, -2.46, 43.23], [-3.3, -1.46, 42.22], [-6.33, 3.05, 41.18], [-4.78, -2.46, 40.65], [-7.81, 2.04, 39.62], [-6.33, 3.05, 38.58], [-4.78, -2.46, 38.05], [-3.3, -1.46, 37.01], [-6.32, 3.05, 35.97], [-4.77, -2.47, 35.39], [-7.8, 2.05, 34.43], [-6.08, 2.66, 33.47], [-4.62, -2.73, 32.66], [-3.29, -1.46, 31.77], [-6.47, 2.96, 30.86]], "relaxed_positions_A": [[-0.3, 0.07, 7.85], [-4.53, 2.76, 7.58], [-6.56, 2.94, 9.46], [-2.52, -0.22, 9.65], [-0.09, 0.08, 11.92], [-4.5, 2.79, 11.84], [-6.36, 2.99, 13.91], [-2.47, -0.21, 13.91], [-4.06, 5.99, 16.0], [-4.49, 2.79, 16.0], [-6.36, 2.99, 18.08], [-2.47, -0.21, 18.08], [-4.06, 5.99, 20.17], [-4.49, 2.79, 20.17], [-6.36, 2.99, 22.26], [-2.47, -0.21, 22.26], [-0.11, 0.07, 24.24], [-4.49, 2.77, 24.34], [-6.38, 2.91, 26.56], [-2.42, -0.22, 26.54], [-0.26, 0.24, 28.29], [-4.39, 2.69, 28.5], [-8.94, 0.07, 7.85], [-9.13, -3.24, 7.58], [-2.24, 2.94, 9.46], [-11.16, -0.22, 9.65], [-8.73, 0.08, 11.92], [-9.1, -3.21, 11.84], [-2.04, 2.99, 13.91], [-11.11, -0.21, 13.91], [-8.66, -0.01, 16.0], [-9.09, -3.21, 16.0], [-2.04, 2.99, 18.08], [-11.11, -0.21, 18.08], [-8.66, -0.01, 20.17], [-9.09, -3.21, 20.17], [-2.04, 2.99, 22.26], [-11.11, -0.21, 22.26], [-8.7, 0.07, 24.29], [-9.1, -3.19, 24.31], [-2.18, 3.0, 26.52], [-11.25, -0.16, 26.41], [-9.01, 0.15, 28.41], [-9.13, -3.04, 28.42], [-4.62, 0.07, 7.85], [-8.85, 2.76, 7.58], [-6.84, -3.07, 9.46], [-6.84, -0.22, 9.65], [-4.41, 0.08, 11.92], [-4.78, -3.21, 11.84], [-6.64, -3.01, 13.91], [-6.79, -0.21, 13.91], [-4.34, -0.01, 16.0], [-8.81, 2.79, 16.0], [-6.64, -3.01, 18.08], [-6.79, -0.21, 18.08], [-4.34, -0.01, 20.17], [-4.77, -3.21, 20.17], [-6.64, -3.01, 22.26], [-6.79, -0.21, 22.26], [-4.39, 0.03, 24.28], [-4.77, -3.18, 24.32], [-6.81, -2.95, 26.55], [-6.87, -0.16, 26.45], [-4.57, -0.0, 28.46], [-4.84, -3.17, 28.5], [-3.82, 2.51, 48.36], [-11.25, -2.5, 47.41], [-10.24, -4.0, 46.48], [-3.82, 2.5, 45.74], [-2.83, 0.99, 44.78], [-10.26, -4.02, 43.77], [-3.83, 2.48, 43.17], [-11.27, -2.51, 42.16], [-10.26, -4.02, 41.12], [-3.84, 2.49, 40.59], [-2.83, 0.99, 39.56], [-10.26, -4.02, 38.52], [-3.84, 2.49, 37.99], [-11.27, -2.51, 36.95], [-10.23, -4.0, 35.93], [-3.8, 2.46, 35.35], [-2.8, 1.0, 34.35], [-10.1, -4.27, 33.36], [-3.62, 2.23, 32.57], [-10.89, -3.14, 31.55], [-1.27, 1.16, 30.78], [-9.76, -1.49, 48.36], [-8.28, -0.5, 47.41], [-7.26, -1.99, 46.48], [-9.76, -1.5, 45.74], [-8.78, -3.01, 44.78], [-7.28, -2.02, 43.77], [-9.78, -1.52, 43.17], [-8.3, -0.51, 42.16], [-7.29, -2.02, 41.12], [-9.78, -1.51, 40.59], [-8.77, -3.02, 39.56], [-7.29, -2.01, 38.52], [-9.78, -1.51, 37.99], [-8.3, -0.51, 36.95], [-7.31, -2.04, 35.98], [-9.8, -1.5, 35.33], [-8.81, -3.0, 34.37], [-7.21, -2.13, 33.47], [-9.59, -1.93, 32.56], [-7.94, -1.04, 31.74], [-6.97, -2.46, 30.82], [-6.79, 0.51, 48.36], [-5.3, 1.51, 47.41], [-4.29, 0.01, 46.48], [-6.79, 0.5, 45.74], [-5.8, -1.01, 44.78], [-4.31, -0.01, 43.77], [-6.81, 0.48, 43.17], [-5.32, 1.49, 42.16], [-4.31, -0.01, 41.12], [-6.81, 0.49, 40.59], [-5.8, -1.01, 39.56], [-4.31, -0.01, 38.52], [-6.81, 0.49, 37.99], [-5.32, 1.49, 36.95], [-4.33, -0.02, 35.93], [-6.8, 0.45, 35.34], [-5.75, -1.0, 34.34], [-4.06, -0.3, 33.38], [-6.5, 0.16, 32.53], [-5.32, 1.56, 31.65], [-4.29, -0.04, 30.63], [-1.8, -0.49, 48.36], [-9.23, -5.5, 47.41], [-12.26, -0.99, 46.48], [-1.8, -0.5, 45.74], [-4.85, 3.99, 44.78], [-12.28, -1.01, 43.77], [-1.81, -0.52, 43.17], [-9.25, -5.52, 42.16], [-12.28, -1.01, 41.12], [-1.82, -0.51, 40.59], [-4.85, 3.99, 39.56], [-12.28, -1.01, 38.52], [-1.82, -0.51, 37.99], [-9.25, -5.52, 36.95], [-3.4, 4.96, 35.97], [-1.82, -0.52, 35.36], [-4.84, 3.99, 34.38], [-12.18, -1.12, 33.44], [-1.6, -0.96, 32.6], [-12.92, -0.12, 31.67], [-11.89, -1.55, 30.77], [-7.74, -4.49, 48.36], [-6.26, -3.5, 47.41], [-9.28, 1.01, 46.48], [-7.75, -4.5, 45.74], [-10.8, -0.01, 44.78], [-9.3, 0.99, 43.77], [-7.76, -4.52, 43.17], [-6.28, -3.51, 42.16], [-9.31, 0.99, 41.12], [-7.76, -4.52, 40.59], [-10.79, -0.01, 39.56], [-9.3, 0.99, 38.52], [-7.76, -4.52, 37.99], [-6.28, -3.51, 36.95], [-9.29, 0.99, 35.91], [-7.73, -4.54, 35.29], [-10.74, 0.03, 34.29], [-9.08, 0.76, 33.29], [-7.42, -4.87, 32.4], [-9.86, 2.01, 31.5], [-8.91, 0.39, 30.62], [-4.77, -2.49, 48.36], [-3.28, -1.5, 47.41], [-6.31, 3.01, 46.48], [-4.77, -2.5, 45.74], [-7.82, 1.99, 44.78], [-6.33, 2.99, 43.77], [-4.79, -2.52, 43.17], [-3.3, -1.51, 42.16], [-6.33, 2.99, 41.12], [-4.79, -2.51, 40.59], [-7.82, 1.99, 39.56], [-6.33, 2.99, 38.52], [-4.79, -2.52, 37.99], [-3.3, -1.51, 36.95], [-6.33, 2.99, 35.94], [-4.77, -2.53, 35.35], [-7.81, 1.98, 34.36], [-6.09, 2.6, 33.44], [-4.65, -2.76, 32.63], [-3.33, -1.49, 31.69], [-6.52, 2.91, 30.85]], "largest_force_eV_per_A": 0.071}, "notes_on_the_results": {"warnings": ["The comparison with measurements had no search of the whole zone, and took every spin–orbit shift from r²SCAN, so it doesn't test how the edges of GeTe are found here."]}, "run_times": ["structure search with the learned potential PET-MAD and D3 (192 atoms): 583 s on 16 vCPUs (AMD EPYC).", "r²SCAN+rVV10 potentials and edges of a bulk crystal in our DFT code, 2 runs (2 to 6 atoms): 4 to 11 s each on 16 vCPUs (AMD EPYC).", "HSE06 band edges of a bulk crystal in our DFT code, 2 runs (2 to 6 atoms): 6 to 11 s each on 16 vCPUs (AMD EPYC).", "r²SCAN+rVV10 relaxation of a slab in our DFT code, 3 runs (66 to 192 atoms): 53 to 2,827 s each on 16 vCPUs (AMD EPYC, Intel Xeon).", "r²SCAN+rVV10 single point of a slab in our DFT code, 3 runs (66 to 192 atoms): 103 to 485 s each on 16 vCPUs (Intel Xeon).", "HSE06 band edges of GeTe, at listed points and over the zone, in our DFT code (2 atoms): 11 s on 16 vCPUs (AMD EPYC).", "HSE06 band edges of GeTe over the zone, without and with spin–orbit coupling, each started from r²SCAN, in our DFT code (2 atoms): 110 s on 16 vCPUs (Intel Xeon).", "HSE06 band edges of ZrO₂, at listed points and over the zone, in our DFT code (6 atoms): 6 s on 16 vCPUs (Intel Xeon)."]}